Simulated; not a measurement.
{"subject": "Diffusion of Al in place of Si, with one Si vacancy, along the (211) twin boundary of WSi2 (C11b)", "series": ["Vacancies, alone or with a guest, diffusing along the (211) twin boundary of WSi2 (C11b), in which the moving element changes", "Diffusion of Al in place of Si, with one Si vacancy, along grain boundaries of WSi2 (C11b), in which the boundary changes"], "method": "Plane-wave PAW r²SCAN, at a cutoff of 330 eV, with no spin–orbit coupling, zero-point energy, tunnelling or entropy. The periodic cell has 162 sites and one defect, 8.4 Å from its images. Its size is fixed, as are the atoms at its second boundary, 12.9 Å away. The perfect crystal's cell has 81 sites, and meshes that are about as dense. The perfect crystal's lowest form was also relaxed in r²SCAN in a cell of 432 sites. That changes its lowest energy by -0.64 eV in r²SCAN, -0.55 eV in PBEsol and -0.53 eV in RPBE, and the segregation energies count from there. The perfect crystal's barriers are still the smaller cell's. A learned potential proposed the defect's forms and the hops between them, some of several atoms at once, within about 4.5 Å of the boundary. An optimiser of ours then relaxed on r²SCAN's forces the forms that might be lowest, and the forms and saddles of the lowest routes, aiming at 0.03 eV/Å, on 4 k-points and with a Gaussian smearing of 0.25 eV. Those runs had no spin. It passed by those of the host's hops that the potential, corrected by the case's DFT results, put about 0.3 eV or more under their route's top. Hops in which atoms pass from site to site in a ring round the cell, or that take an antisite about half its width from the rest of the defect, were left out. Each relaxed hop was traced from end to end, in steps that move no atom by more than about 1 Å, so a short one may have no points but its ends and its top. No frequencies were calculated. Each energy is a single point on 27 k-points, with a search for lower electronic states, extrapolated from a smearing of 0.15 eV. There the program solves a few k-points and interpolates to the rest, and the search's trials take a coarser mesh. The other methods are such single points on r²SCAN's deciding structures, on 27 k-points, scaled to their own volume of WSi2: PBEsol (330 eV, lengths × 0.9988) and RPBE (330 eV, lengths × 1.011). Lengths, charges and moments are r²SCAN's. A route is a chain of hops that carries Al on without end, at least partly along the named direction, and its migration barrier is its highest point over that defect's lowest form. A guest and its vacancy or extra atom travel together, within about half the cell's width, so routes on which they part are left out. Of the host's atoms only Si was sent from site to site, so forms and routes with antisites weren't sought, though any that turned up count. They could raise or lower the barrier. Each migration barrier counts from the lowest state in its own cell, so where the boundary binds the mover it can have a higher one than the crystal and still carry more.", "known_errors": "In random cases without a gap, a second search, twice as hard and on another potential, changed the easiest direction's value by 0.03 eV on average (2% of the mean value), and by over 0.1 eV in 4 of 32, and the other direction's by 0.02 eV on average (1% of the mean value), and by over 0.1 eV in 3 of 32. In tests, mostly of metals' grain boundaries, a new search in a cell of about twice the area changed the easiest direction's value by 0.15 eV on average (8% of the mean value), and by over 0.1 eV in 7 of 12, and the other direction's by 0.13 eV on average (6% of the mean value), and by over 0.1 eV in 3 of 11. One ordered boundary or interface at 0 K isn't a real one, which is more disordered and has many routes. In MoSi2 and WSi2 a defect's energy can converge slowly with the cell's size. So a weak binding's sign may differ at a lower coverage. ", "lab_check": "Too few measurements could be compared to pass or fail our migration barriers in conducting compounds. The mean error of r²SCAN was 1.56 eV for 3 loosely measured activation energies of guests in films of TiN (205% of their size, with all of ours too high). Such measurements disagree widely, and a film may have open gaps between its grains.", "clean_boundary": {"method": "r²SCAN", "crystal": "C11b", "disorientation_deg": 42.16, "energy_J_m2": 1.596, "excess_volume_A": 0.22, "work_of_separation_J_m2": 3.33, "roomiest_hole_radius_A": 2.23, "roomiest_hole_radius_in_the_bulk_A": 1.74, "repeat_in_coincidence_cells": 1, "found_by": "A search of 1,173 trials on interatomic potentials, ranked by the learned PET-MAD, varied the grains' slide, the boundary's number of atoms and its repeat, at the crystal's composition. r²SCAN relaxed the lowest candidates, and this is the lowest of those that ended soundly, or the simplest that ties with it."}, "in_the_perfect_crystal": [{"defect": "Al in place of Si, with one Si vacancy", "searched": {"PET-MAD": {"starts": 42, "forms": 11, "paths": 21}, "r²SCAN": {"forms": 10, "paths": 2, "further_tops_looked_at": 1}}, "forms": [{"form": "A", "Al": {"neighbours_A": {"Si": [2.56, 2.56, 2.64, 2.72, 2.94, 2.94], "W": [2.6, 2.62, 2.7, 2.7, 2.85]}, "next_atom_beyond_those_A": 3.33, "Voronoi_volume_A3": 15.1, "from_the_nearest_Si_site_A": 0.21, "Bader_charge_e": 2.0}, "emptiest_Si_site_before_it_was_emptied": {"neighbours_A": {"Si": [2.58, 2.63, 2.63, 2.63, 2.63, 3.21, 3.21, 3.21, 3.21], "W": [2.61, 2.61, 2.61, 2.61, 2.61]}, "next_atom_beyond_those_A": 4.12, "Voronoi_volume_A3": 13.4}, "nearest_atom_to_that_site_now_A": 2.42, "Al_to_that_A": 2.42, "over_the_lowest_form_eV": {"r²SCAN": 0.0}}, {"form": "B", "Al": {"neighbours_A": {"Si": [2.58, 2.6, 2.6, 2.62, 2.66, 3.16, 3.16, 3.21, 3.21], "W": [2.6, 2.65, 2.67, 2.67, 2.69]}, "next_atom_beyond_those_A": 4.13, "Voronoi_volume_A3": 13.7, "from_the_nearest_Si_site_A": 0.04, "Bader_charge_e": 2.07}, "emptiest_Si_site_before_it_was_emptied": {"neighbours_A": {"Si": [2.58, 2.63, 2.63, 2.63, 2.63, 3.21, 3.21, 3.21, 3.21], "W": [2.61, 2.61, 2.61, 2.61, 2.61]}, "next_atom_beyond_those_A": 4.12, "Voronoi_volume_A3": 13.4}, "nearest_atom_to_that_site_now_A": 2.43, "Al_to_that_A": 4.47, "over_the_lowest_form_eV": {"r²SCAN": 0.02}}, {"form": "C", "Al": {"neighbours_A": {"Si": [2.59, 2.61, 2.61, 2.62, 2.69, 3.18, 3.18, 3.21, 3.21], "W": [2.61, 2.63, 2.67, 2.67, 2.68]}, "next_atom_beyond_those_A": 4.12, "Voronoi_volume_A3": 13.7, "from_the_nearest_Si_site_A": 0.04, "Bader_charge_e": 2.06}, "emptiest_Si_site_before_it_was_emptied": {"neighbours_A": {"Si": [2.58, 2.63, 2.63, 2.63, 2.63, 3.21, 3.21, 3.21, 3.21], "W": [2.61, 2.61, 2.61, 2.61, 2.61]}, "next_atom_beyond_those_A": 4.12, "Voronoi_volume_A3": 13.4}, "nearest_atom_to_that_site_now_A": 2.45, "Al_to_that_A": 4.53, "over_the_lowest_form_eV": {"r²SCAN": 0.04}}, {"form": "D", "Al": {"neighbours_A": {"Si": [2.57, 2.57, 2.57, 2.63, 2.63, 3.18, 3.19, 3.29], "W": [2.64, 2.65, 2.65, 2.68, 2.68]}, "next_atom_beyond_those_A": 4.01, "Voronoi_volume_A3": 13.7, "from_the_nearest_Si_site_A": 0.04, "Bader_charge_e": 2.06}, "emptiest_Si_site_before_it_was_emptied": {"neighbours_A": {"Si": [2.58, 2.63, 2.63, 2.63, 2.63, 3.21, 3.21, 3.21, 3.21], "W": [2.61, 2.61, 2.61, 2.61, 2.61]}, "next_atom_beyond_those_A": 4.12, "Voronoi_volume_A3": 13.4}, "nearest_atom_to_that_site_now_A": 2.44, "Al_to_that_A": 3.17, "over_the_lowest_form_eV": {"r²SCAN": 0.15}}], "main_hops": [{"hop": 1, "between_forms": ["A", "A"], "atoms_that_move_A": [["Al", 2.21]], "Al_at_the_top": {"neighbours_A": {"W": [2.43, 2.43], "Si": [2.58, 2.58, 2.58, 2.58]}, "next_atom_beyond_those_A": 3.23, "Voronoi_volume_A3": 16.6, "Bader_charge_e": 2.0}, "top_over_its_two_ends_eV": {"r²SCAN": [0.59, 0.59]}, "top_over_the_lowest_form_eV": {"r²SCAN": 0.59}}, {"hop": 2, "between_forms": ["A", "D"], "atoms_that_move_A": [["Si", 2.29]], "Si_at_the_top": {"neighbours_A": {"W": [2.36, 2.38], "Al": [2.52], "Si": [2.54, 2.65, 2.68]}, "next_atom_beyond_those_A": 3.13, "Voronoi_volume_A3": 16.5, "Bader_charge_e": -0.11}, "top_over_its_two_ends_eV": {"r²SCAN": [0.67, 0.51]}, "top_over_the_lowest_form_eV": {"r²SCAN": 0.67}}], "lowest_route_in_any_direction": {"hops_in_a_repeat": 10, "repeat_A": 4.54, "highest_hop": 2, "migration_barrier_eV": {"r²SCAN": 0.67, "PBEsol": 0.67, "RPBE": 0.61}}}], "at_the_boundary": [{"defect": "Al in place of Si, with one Si vacancy", "searched": {"PET-MAD": {"starts": 169, "forms": 146, "paths": 175}, "r²SCAN": {"forms": 13, "paths": 6, "further_tops_looked_at": 3}}, "forms": [{"form": "A", "Al": {"height_A": 0.15, "neighbours_A": {"Si": [2.54, 2.61, 2.71, 2.81, 2.92], "W": [2.68, 2.74, 2.74, 2.77, 3.06]}, "next_atom_beyond_those_A": 3.23, "Voronoi_volume_A3": 16.3, "from_the_nearest_Si_site_A": 0.17, "Bader_charge_e": 1.9}, "emptiest_Si_site_before_it_was_emptied": {"height_A": 1.21, "neighbours_A": {"Si": [2.43, 2.51, 2.62, 2.67, 2.73], "W": [2.48, 2.6, 2.61, 2.67]}, "next_atom_beyond_those_A": 3.06, "Voronoi_volume_A3": 13.9}, "nearest_atom_to_that_site_now_A": 2.27, "Al_to_that_A": 2.6, "over_the_lowest_form_eV": {"r²SCAN": 0.0}}, {"form": "B", "Al": {"height_A": 0.0, "neighbours_A": {"Si": [2.49, 2.71, 2.71, 2.72, 2.72], "W": [2.68, 2.68, 2.69, 2.7]}, "next_atom_beyond_those_A": 3.11, "Voronoi_volume_A3": 15.2, "from_the_nearest_Si_site_A": 0.11}, "emptiest_Si_site_before_it_was_emptied": {"height_A": 0.0, "neighbours_A": {"Si": [2.4, 2.4, 2.57, 2.78, 2.78], "W": [2.47, 2.48, 2.48, 2.5]}, "next_atom_beyond_those_A": 3.38, "Voronoi_volume_A3": 13.2}, "nearest_atom_to_that_site_now_A": 2.24, "Al_to_that_A": 3.98, "over_the_lowest_form_eV": {"r²SCAN": 0.04}}, {"form": "C", "Al": {"height_A": 0.21, "neighbours_A": {"Si": [2.53, 2.59, 2.71, 2.8, 3.03], "W": [2.63, 2.72, 2.76, 2.88, 3.0]}, "next_atom_beyond_those_A": 3.36, "Voronoi_volume_A3": 16.4, "from_the_nearest_Si_site_A": 0.25, "Bader_charge_e": 1.8}, "emptiest_Si_site_before_it_was_emptied": {"height_A": 1.21, "neighbours_A": {"Si": [2.43, 2.51, 2.62, 2.67, 2.73], "W": [2.48, 2.6, 2.61, 2.67]}, "next_atom_beyond_those_A": 3.06, "Voronoi_volume_A3": 13.9}, "nearest_atom_to_that_site_now_A": 2.27, "Al_to_that_A": 2.53, "over_the_lowest_form_eV": {"r²SCAN": 0.19}}, {"form": "D", "Al": {"height_A": 1.17, "neighbours_A": {"Si": [2.41, 2.56, 2.61, 2.67], "W": [2.56, 2.66, 2.72, 2.74]}, "next_atom_beyond_those_A": 3.06, "Voronoi_volume_A3": 15.9, "from_the_nearest_Si_site_A": 0.1, "Bader_charge_e": 1.86}, "emptiest_Si_site_before_it_was_emptied": {"height_A": 0.0, "neighbours_A": {"Si": [2.57, 2.67, 2.67, 2.73, 2.73], "W": [2.63, 2.63, 2.7, 2.75]}, "next_atom_beyond_those_A": 3.18, "Voronoi_volume_A3": 15.3}, "nearest_atom_to_that_site_now_A": 2.36, "Al_to_that_A": 2.63, "over_the_lowest_form_eV": {"r²SCAN": 1.04}}], "main_hops": [{"hop": 1, "between_forms": ["one that isn't listed", "one that isn't listed"], "atoms_that_move_A": [["Si", 2.26]], "Si_at_the_top": {"height_A": 2.12, "neighbours_A": {"W": [2.38, 2.39, 2.46, 2.46]}, "next_atom_beyond_those_A": 2.9, "Voronoi_volume_A3": 17.3, "Bader_charge_e": -0.03}, "top_over_the_lowest_form_eV": {"r²SCAN": 1.54}}, {"hop": 2, "between_forms": ["one that isn't listed", "D"], "atoms_that_move_A": [["Si", 2.41]], "Si_at_the_top": {"height_A": 0.87, "neighbours_A": {"Al": [2.35], "W": [2.39, 2.44, 2.51]}, "next_atom_beyond_those_A": 3.05, "Voronoi_volume_A3": 17.7, "Bader_charge_e": -0.47}, "top_over_the_lowest_form_eV": {"r²SCAN": 1.62}}, {"hop": 3, "between_forms": ["C", "D"], "atoms_that_move_A": [["Al", 2.44]], "Al_at_the_top": {"height_A": 0.77, "neighbours_A": {"Si": [2.34], "W": [2.43, 2.56, 2.58]}, "next_atom_beyond_those_A": 3.05, "Voronoi_volume_A3": 18.1, "Bader_charge_e": 1.63}, "top_over_its_two_ends_eV": {"r²SCAN": [1.48, 0.63]}, "top_over_the_lowest_form_eV": {"r²SCAN": 1.67}}], "lowest_route_along_[1-20]": {"hops_in_a_repeat": 9, "repeat_A": {"[1-20]": 2.15, "[21-5]": 3.97}, "highest_hop": 3, "migration_barrier_eV": {"r²SCAN": 1.67, "PBEsol": 1.71, "RPBE": 1.54}}, "lowest_route_along_[21-5]": {"hops_in_a_repeat": 9, "repeat_A": {"[1-20]": 2.15, "[21-5]": 3.97}, "highest_hop": 3, "migration_barrier_eV": {"r²SCAN": 1.67, "PBEsol": 1.71, "RPBE": 1.54}}}], "result": {"in the perfect crystal": {"migration_barrier_eV": {"r²SCAN": 0.67, "PBEsol": 0.67, "RPBE": 0.61}}, "along [1-20]": {"migration_barrier_eV": {"r²SCAN": 1.67, "PBEsol": 1.71, "RPBE": 1.54}}, "along [21-5]": {"migration_barrier_eV": {"r²SCAN": 1.67, "PBEsol": 1.71, "RPBE": 1.54}}, "segregation_energy_eV_negative_if_bound": {"r²SCAN": -1.04, "PBEsol": -1.04, "RPBE": -0.86}, "easiest_direction_less_the_perfect_crystal_eV": {"r²SCAN": 1.01, "PBEsol": 1.04, "RPBE": 0.93}, "agreement": "The methods agree on the sign. In r²SCAN, PBEsol and RPBE the migration barrier is higher along the boundary. They span 0.11 eV, or 11% of the largest.", "log10_rates": {"about": "The common logarithm of (kT/h) exp(−E/kT), per second, with that migration barrier as E. The prefactor is assumed, and entropies and correlation are left out, so it may be off by a few powers of ten. It's for a defect that is already there.", "at_100_C": {"easiest direction": {"r²SCAN": -9.7, "PBEsol": -10.2, "RPBE": -7.9, "spread": 2.3}, "perfect crystal": {"r²SCAN": 3.8, "PBEsol": 3.8, "RPBE": 4.7, "spread": 0.9}}, "at_400_C": {"easiest direction": {"r²SCAN": 0.6, "PBEsol": 0.3, "RPBE": 1.6, "spread": 1.3}, "perfect crystal": {"r²SCAN": 8.1, "PBEsol": 8.1, "RPBE": 8.6, "spread": 0.5}}}}, "structures": {"of": "Al in place of Si, with one Si vacancy, at the boundary, relaxed in r²SCAN", "cell_A": [[9.3358, 3.9674, 0.0], [-2.8725, 7.9348, 0.0], [0.0, 0.0, 25.8618]], "boundary_at_z_A": 12.93, "symbols": "W W W W W W W W W Si Si Si Si Si Si Si Si Si Si Si Si Si Si Si Si Si Si W W W W W W W W W W W W W W W W W W W W W W W W W W W W W W W W W W W W W W W W W W W W W Si Si Si Si Si Si Si Si Si Si Si Si Si Si Si Si Si Si Si Si Si Si Si Si Si Si Si Si Si Si Si Si Si Si Si Si Si Si Si Si Si Si Si Si Si Si Si Si Si Si Si Si Si Si Si Si Si Si Si Si Si Si Si Si Si Si Si Si Si Si Si Si Si Si Si Si Si Si Si Si Si Si Si Si Si Si Si Si Al", "lowest_form_A": [[5.83, -1.08, 0.0], [2.89, -0.89, 1.57], [2.89, -0.89, 24.29], [7.98, 2.88, 0.0], [5.04, 3.08, 1.57], [5.04, 3.08, 24.29], [10.14, 6.85, 0.0], [7.2, 7.05, 1.57], [7.2, 7.05, 24.29], [1.05, 0.14, 0.0], [3.85, -2.56, 0.0], [2.86, 1.69, 1.21], [5.04, 0.48, 1.99], [5.04, 0.48, 23.87], [2.86, 1.69, 24.65], [3.21, 4.11, 0.0], [6.0, 1.41, 0.0], [5.01, 5.66, 1.21], [7.2, 4.45, 1.99], [7.2, 4.45, 23.87], [5.01, 5.66, 24.65], [5.36, 8.08, 0.0], [8.16, 5.38, 0.0], [7.16, 9.62, 1.21], [9.35, 8.41, 1.99], [9.35, 8.41, 23.87], [7.16, 9.62, 24.65], [2.14, 3.31, 2.96], [4.3, -0.4, 4.35], [1.42, -0.13, 5.76], [5.72, 0.12, 7.18], [2.84, 0.39, 8.57], [5.0, -3.34, 9.98], [4.21, 0.97, 11.39], [1.34, 1.08, 12.92], [4.3, 0.89, 14.46], [5.09, -3.31, 15.9], [2.92, 0.39, 17.26], [5.78, 0.12, 18.69], [1.47, -0.13, 20.09], [4.33, -0.4, 21.52], [2.15, 3.31, 22.9], [4.29, 7.28, 2.96], [6.45, 3.57, 4.35], [3.57, 3.84, 5.77], [7.88, 4.09, 7.16], [5.01, 4.36, 8.59], [7.16, 0.64, 10.0], [6.44, 4.84, 11.36], [3.62, 5.01, 12.98], [6.52, 4.84, 14.48], [7.24, 0.64, 15.88], [5.08, 4.36, 17.26], [7.93, 4.09, 18.69], [3.62, 3.84, 20.09], [6.48, 3.57, 21.52], [4.31, 7.28, 22.9], [6.44, 11.25, 2.96], [8.61, 7.54, 4.34], [5.73, 7.8, 5.77], [10.02, 8.06, 7.16], [7.14, 8.32, 8.57], [9.32, 4.6, 9.97], [8.52, 8.79, 11.33], [5.73, 9.05, 12.93], [8.69, 8.83, 14.45], [9.4, 4.62, 15.89], [7.23, 8.33, 17.25], [10.08, 8.06, 18.7], [5.78, 7.8, 20.08], [8.64, 7.54, 21.52], [6.46, 11.25, 22.9], [5.06, -2.06, 2.46], [2.12, 0.74, 3.43], [4.31, 2.17, 3.87], [4.29, -2.95, 4.85], [1.43, 2.44, 5.28], [3.57, 1.27, 6.25], [3.57, -1.27, 6.72], [5.71, -2.43, 7.69], [2.84, 2.97, 8.15], [2.87, -2.18, 9.12], [4.96, -0.77, 9.64], [2.09, 2.07, 10.5], [2.18, -0.5, 10.93], [3.26, 2.6, 12.98], [4.44, -1.74, 13.98], [2.2, -0.49, 14.89], [2.17, 2.06, 15.36], [5.09, -0.76, 16.28], [2.92, -2.17, 16.76], [2.92, 2.95, 17.75], [5.78, -2.44, 18.18], [3.63, -1.27, 19.14], [3.62, 1.27, 19.61], [1.47, 2.44, 20.58], [4.32, -2.95, 21.01], [4.33, 2.17, 21.99], [2.15, 0.74, 22.43], [5.07, -2.06, 23.41], [7.21, 1.9, 2.46], [4.28, 4.71, 3.43], [6.46, 6.14, 3.87], [6.44, 1.01, 4.86], [3.58, 6.4, 5.28], [5.72, 5.24, 6.25], [5.72, 2.7, 6.72], [7.86, 1.52, 7.67], [4.99, 6.91, 8.13], [4.98, 1.78, 9.09], [7.18, 3.22, 9.51], [4.18, 6.03, 10.58], [4.28, 3.47, 10.95], [6.47, 2.27, 11.72], [8.32, 3.8, 12.87], [5.54, 6.53, 12.94], [6.53, 2.23, 14.13], [4.36, 3.48, 14.91], [4.32, 6.03, 15.34], [7.26, 3.22, 16.33], [5.06, 1.78, 16.77], [5.07, 6.91, 17.75], [7.93, 1.52, 18.18], [5.78, 2.7, 19.14], [5.77, 5.23, 19.61], [3.62, 6.41, 20.58], [6.48, 1.02, 21.01], [6.49, 6.14, 21.99], [4.3, 4.71, 22.43], [7.22, 1.9, 23.41], [9.37, 5.87, 2.45], [6.43, 8.68, 3.43], [8.62, 10.11, 3.87], [8.6, 4.98, 4.85], [5.74, 10.37, 5.28], [7.88, 9.2, 6.24], [7.88, 6.66, 6.71], [10.03, 5.49, 7.66], [7.17, 10.88, 8.1], [7.14, 5.75, 9.07], [9.33, 7.19, 9.5], [6.4, 10.0, 10.48], [6.45, 7.45, 10.94], [8.63, 6.24, 11.7], [10.54, 7.98, 12.66], [7.69, 10.5, 12.91], [8.73, 6.26, 14.14], [6.53, 7.46, 14.9], [6.49, 9.99, 15.34], [9.42, 7.2, 16.32], [7.22, 5.76, 16.77], [7.23, 10.88, 17.75], [10.09, 5.5, 18.18], [7.94, 6.66, 19.15], [7.93, 9.2, 19.61], [5.78, 10.37, 20.58], [8.63, 4.98, 21.01], [8.64, 10.11, 21.99], [6.45, 8.68, 22.43], [9.38, 5.87, 23.41], [6.17, -0.21, 12.78]], "top_of_the_easiest_route_A": [[5.83, -1.08, 0.0], [2.89, -0.89, 1.57], [2.89, -0.89, 24.29], [7.98, 2.88, 0.0], [5.04, 3.08, 1.57], [5.04, 3.08, 24.29], [10.14, 6.85, 0.0], [7.2, 7.05, 1.57], [7.2, 7.05, 24.29], [1.05, 0.14, 0.0], [3.85, -2.56, 0.0], [2.86, 1.69, 1.21], [5.04, 0.48, 1.99], [5.04, 0.48, 23.87], [2.86, 1.69, 24.65], [3.21, 4.11, 0.0], [6.0, 1.41, 0.0], [5.01, 5.66, 1.21], [7.2, 4.45, 1.99], [7.2, 4.45, 23.87], [5.01, 5.66, 24.65], [5.36, 8.08, 0.0], [8.16, 5.38, 0.0], [7.16, 9.62, 1.21], [9.35, 8.41, 1.99], [9.35, 8.41, 23.87], [7.16, 9.62, 24.65], [2.13, 3.31, 2.95], [4.29, -0.41, 4.33], [1.41, -0.15, 5.75], [5.7, 0.11, 7.14], [2.81, 0.37, 8.52], [4.99, -3.34, 9.96], [4.05, 0.84, 11.26], [1.34, 1.08, 12.92], [4.34, 0.94, 14.5], [5.1, -3.3, 15.89], [2.93, 0.4, 17.28], [5.78, 0.14, 18.71], [1.48, -0.12, 20.1], [4.33, -0.39, 21.52], [2.16, 3.32, 22.91], [4.29, 7.28, 2.95], [6.44, 3.56, 4.34], [3.56, 3.83, 5.75], [7.86, 4.08, 7.17], [4.98, 4.34, 8.57], [7.16, 0.6, 9.9], [6.41, 4.9, 11.4], [3.51, 4.98, 12.92], [6.52, 4.86, 14.47], [7.26, 0.66, 15.94], [5.09, 4.38, 17.28], [7.95, 4.11, 18.72], [3.63, 3.85, 20.1], [6.49, 3.57, 21.53], [4.31, 7.29, 22.91], [6.44, 11.24, 2.95], [8.6, 7.53, 4.34], [5.72, 7.79, 5.76], [10.02, 8.05, 7.15], [7.15, 8.31, 8.58], [9.29, 4.59, 9.97], [8.58, 8.8, 11.34], [5.82, 9.05, 12.98], [8.71, 8.83, 14.49], [9.41, 4.63, 15.91], [7.24, 8.34, 17.27], [10.1, 8.07, 18.7], [5.79, 7.81, 20.1], [8.64, 7.54, 21.52], [6.47, 11.25, 22.91], [5.06, -2.07, 2.45], [2.12, 0.74, 3.42], [4.3, 2.17, 3.86], [4.28, -2.96, 4.84], [1.42, 2.43, 5.27], [3.56, 1.26, 6.23], [3.56, -1.29, 6.69], [5.71, -2.46, 7.66], [2.84, 2.93, 8.09], [2.83, -2.2, 9.05], [5.0, -0.77, 9.5], [2.05, 2.06, 10.44], [2.06, -0.53, 10.9], [4.34, -1.66, 11.71], [3.35, 2.53, 12.91], [4.47, -1.62, 14.1], [2.22, -0.46, 14.91], [2.2, 2.06, 15.36], [5.12, -0.72, 16.31], [2.93, -2.16, 16.78], [2.93, 2.96, 17.75], [5.79, -2.42, 18.18], [3.64, -1.26, 19.15], [3.63, 1.28, 19.62], [1.48, 2.45, 20.59], [4.33, -2.94, 21.02], [4.34, 2.18, 22.0], [2.15, 0.75, 22.43], [5.07, -2.06, 23.42], [7.21, 1.9, 2.45], [4.27, 4.7, 3.42], [6.45, 6.13, 3.86], [6.44, 1.01, 4.85], [3.58, 6.4, 5.27], [5.71, 5.22, 6.24], [5.71, 2.68, 6.72], [7.85, 1.52, 7.66], [4.99, 6.89, 8.11], [4.98, 1.76, 9.08], [7.09, 3.17, 9.66], [4.22, 6.02, 10.54], [4.36, 3.43, 10.95], [8.27, 3.74, 12.78], [5.28, 6.62, 12.96], [6.66, 2.32, 14.25], [4.36, 3.49, 14.88], [4.32, 6.04, 15.31], [7.28, 3.25, 16.38], [5.08, 1.81, 16.79], [5.09, 6.92, 17.77], [7.95, 1.54, 18.21], [5.79, 2.71, 19.16], [5.78, 5.24, 19.62], [3.63, 6.42, 20.59], [6.49, 1.02, 21.02], [6.49, 6.14, 22.0], [4.3, 4.72, 22.43], [7.23, 1.91, 23.42], [9.36, 5.87, 2.45], [6.43, 8.67, 3.43], [8.61, 10.1, 3.86], [8.58, 4.97, 4.86], [5.72, 10.36, 5.27], [7.86, 9.19, 6.24], [7.86, 6.65, 6.71], [10.0, 5.48, 7.66], [7.13, 10.86, 8.1], [7.12, 5.73, 9.09], [9.3, 7.17, 9.5], [6.34, 9.96, 10.52], [6.43, 7.43, 10.97], [8.62, 6.24, 11.71], [10.48, 7.79, 12.84], [7.72, 10.5, 12.94], [8.71, 6.23, 14.15], [6.52, 7.46, 14.88], [6.5, 10.01, 15.37], [9.43, 7.2, 16.34], [7.23, 5.77, 16.78], [7.25, 10.89, 17.77], [10.1, 5.51, 18.2], [7.95, 6.67, 19.16], [7.94, 9.21, 19.62], [5.79, 10.38, 20.59], [8.64, 4.99, 21.02], [8.65, 10.11, 22.0], [6.46, 8.68, 22.44], [9.38, 5.88, 23.42], [6.25, 1.35, 12.16]]}, "run_times": ["search for forms and paths on the learned potential PET-MAD (161 atoms): 1,655 s on 16 vCPUs (Intel Xeon).", "r²SCAN relaxations of forms, paths and saddles in the DFT code, 6 runs (161 atoms): 14 to 90 s each on one H100.", "force constants on the learned potential PET-MAD, from which DFT's optimiser starts, 5 runs (161 atoms): 65 to 250 s each on 8 vCPUs (AMD EPYC, Intel Xeon).", "search for forms and paths on the learned potential PET-MAD, 8 runs (80 to 161 atoms): 2 to 180 s each on 8 vCPUs (AMD EPYC, Intel Xeon).", "r²SCAN single point, with a search for lower electronic states, in the DFT code, 9 runs (161 to 432 atoms): 26 to 51 s each on one H100.", "PBEsol stresses of the perfect crystal, for its lattice, in the DFT code (3 atoms): 22 s on 16 vCPUs (AMD EPYC).", "PBEsol single point, with a search for lower electronic states, in the DFT code, 6 runs (161 to 432 atoms): 17 to 29 s each on one H100.", "RPBE stresses of the perfect crystal, for its lattice, in the DFT code (3 atoms): 25 s on 16 vCPUs (AMD EPYC).", "RPBE single point, with a search for lower electronic states, in the DFT code, 7 runs (161 to 432 atoms): 17 to 31 s each on one H100.", "r²SCAN single point, with a search for lower electronic states, in the DFT code (162 atoms): 24 s on one H200.", "PBEsol single point, with a search for lower electronic states, in the DFT code (162 atoms): 15 s on one H200.", "r²SCAN relaxations of forms, paths and saddles in the DFT code, 6 runs (80 atoms): 100 to 506 s each on 8 vCPUs (AMD EPYC 9755).", "r²SCAN single point, with a search for lower electronic states, in the DFT code, 8 runs (80 to 81 atoms): 178 to 280 s each on 8 vCPUs (AMD EPYC, Intel Xeon).", "PBEsol single point, with a search for lower electronic states, in the DFT code, 5 runs (80 to 81 atoms): 87 to 144 s each on 8 vCPUs (AMD EPYC, AMD EPYC 9755).", "RPBE single point, with a search for lower electronic states, in the DFT code, 5 runs (80 to 81 atoms): 93 to 153 s each on 8 vCPUs (AMD EPYC, AMD EPYC 9755).", "r²SCAN relaxation (80 atoms): 28 s on 8 vCPUs (AMD EPYC).", "r²SCAN relaxation (431 atoms): 18 s on one H100."]}